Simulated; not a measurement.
{"series": "Mo clusters on bare TiN(111), ending in Ti", "what_changes": "the number of atoms", "about": "These values are gathered from the members' own records, and the series may have further members that aren't given here. A pair of members is compared in the methods that have both. The methods disagree on it if two put it in opposite orders, each by more than any stated margin, and it's otherwise too close to tell if one is within that margin. Signs are counted likewise. A percentage is null where the mean size is within the margin. Agreement between methods doesn't show that they're right.", "quantities": [{"quantity": "binding of the last atom, against a lone adatom, in eV", "methods_and_checks": ["Slab DFT in our DFT code, on the lowest flat and heaped clusters that a search with learned potentials and DFT found. Each semilocal method relaxed those, and any hybrid's or VASP's values are single points. A positive binding is a gain. One that breaks or much stretches a bond of the slab counts as reacted, and is used only where no other was found, or where most clusters react. A cluster is heaped if an atom sits on top of others, or stands over 1.2 Å above one and clearly further from the slab, so an upright one counts. Any other is called flat, and can be tilted, puckered or even three-dimensional. Either may be a saddle. This method missed our own marks against measurements. In r²SCAN+rVV10, dimers' binding on metals had a median error of 47% (0.09 eV; always guessing the measured median gives 34%), too strong in 6 of 14, with the right sign in 10 of 11 changes over 0.1 eV. Lone atoms' binding, nearly all on metals, had a median error of 26% (0.53 eV; always guessing the measured median gives 15%), too strong in 21 of 26, with the right sign in 48 of 62 changes over 0.1 eV. Whether the flat cluster of six is the lower gave the observed wetting in 50 of 59 pairs, and wrongly said 'wets' in 9 and 'does not wet' in 0, while guessing that metals alone are wetted gets 50. No nitride, silica or passivated face was among these. The search can miss a form's lowest cluster, and the slab, its mesh or a sheet's cell can be too small. A search of twice the effort from another seed, on 25 random pairs whose surface mostly stays intact, ended over 0.1 eV lower for 8 of 129 structures and as much higher for 1 (by at most 1.2 eV, or 11% of that one's binding against free atoms). It found 6 forms that the first hadn't, and missed 3. With a denser mesh (and a metal one layer thicker) or a wider sheet, the binding per atom of 12 clusters of four against free atoms moved by at most 0.09 eV (2%). Heaped less flat moved by at most 0.11 eV (10% of its mean size), but for one case whose new search missed the lowest heap, by 2.0 eV."], "members": [{"member": "2 atoms", "note": "Its own record lists doubts.", "PBEsol": 1.59, "r²SCAN+rVV10": 1.44, "RPBE": 1.46}, {"member": "3 atoms", "note": "Its own record lists doubts.", "PBEsol": 0.94, "r²SCAN+rVV10": 0.9, "RPBE": 0.81}, {"member": "4 atoms", "note": "Its own record lists doubts.", "PBEsol": 1.51, "r²SCAN+rVV10": 1.44, "RPBE": 1.28}, {"member": "5 atoms", "note": "Its own record lists doubts.", "PBEsol": 1.2, "r²SCAN+rVV10": 1.06, "RPBE": 1.03}, {"member": "6 atoms", "note": "Its own record lists doubts.", "PBEsol": 1.31, "r²SCAN+rVV10": 1.23, "RPBE": 1.17}], "agreement": {"margin": 0.05, "all methods": {"on_each_member's_sign": {"agree": 5, "disagree": 0}, "on_each_pair's_order": {"agree": 9, "disagree": 0, "too_close_to_tell": 1}}, "r²SCAN+rVV10 against PBEsol": {"on_each_member's_sign": {"agree": 5, "disagree": 0}, "on_each_pair's_order": {"agree": 9, "disagree": 0, "too_close_to_tell": 1}, "mean_difference": -0.096, "mean_absolute_difference_as_percent_of_the_mean_size": 7.3, "mean_absolute_difference_in_changes_between_members_as_percent_of_their_mean_size": 18.0}, "RPBE against PBEsol": {"on_each_member's_sign": {"agree": 5, "disagree": 0}, "on_each_pair's_order": {"agree": 10, "disagree": 0}, "mean_difference": -0.16, "mean_absolute_difference_as_percent_of_the_mean_size": 12.2, "mean_absolute_difference_in_changes_between_members_as_percent_of_their_mean_size": 14.9}}}, {"quantity": "energy per atom over the bulk metal, in eV", "methods_and_checks": ["Slab DFT in our DFT code, on the lowest flat and heaped clusters that a search with learned potentials and DFT found. Each semilocal method relaxed those, and any hybrid's or VASP's values are single points. A positive binding is a gain. One that breaks or much stretches a bond of the slab counts as reacted, and is used only where no other was found, or where most clusters react. A cluster is heaped if an atom sits on top of others, or stands over 1.2 Å above one and clearly further from the slab, so an upright one counts. Any other is called flat, and can be tilted, puckered or even three-dimensional. Either may be a saddle. This method missed our own marks against measurements. In r²SCAN+rVV10, dimers' binding on metals had a median error of 47% (0.09 eV; always guessing the measured median gives 34%), too strong in 6 of 14, with the right sign in 10 of 11 changes over 0.1 eV. Lone atoms' binding, nearly all on metals, had a median error of 26% (0.53 eV; always guessing the measured median gives 15%), too strong in 21 of 26, with the right sign in 48 of 62 changes over 0.1 eV. Whether the flat cluster of six is the lower gave the observed wetting in 50 of 59 pairs, and wrongly said 'wets' in 9 and 'does not wet' in 0, while guessing that metals alone are wetted gets 50. No nitride, silica or passivated face was among these. The search can miss a form's lowest cluster, and the slab, its mesh or a sheet's cell can be too small. A search of twice the effort from another seed, on 25 random pairs whose surface mostly stays intact, ended over 0.1 eV lower for 8 of 129 structures and as much higher for 1 (by at most 1.2 eV, or 11% of that one's binding against free atoms). It found 6 forms that the first hadn't, and missed 3. With a denser mesh (and a metal one layer thicker) or a wider sheet, the binding per atom of 12 clusters of four against free atoms moved by at most 0.09 eV (2%). Heaped less flat moved by at most 0.11 eV (10% of its mean size), but for one case whose new search missed the lowest heap, by 2.0 eV."], "members": [{"member": "2 atoms", "note": "Its own record lists doubts.", "PBEsol": 1.26, "r²SCAN+rVV10": 1.29, "RPBE": 1.0}, {"member": "3 atoms", "note": "Its own record lists doubts.", "PBEsol": 1.22, "r²SCAN+rVV10": 1.23, "RPBE": 0.97}, {"member": "4 atoms", "note": "Its own record lists doubts.", "PBEsol": 1.05, "r²SCAN+rVV10": 1.07, "RPBE": 0.84}, {"member": "5 atoms", "note": "Its own record lists doubts.", "PBEsol": 1.01, "r²SCAN+rVV10": 1.04, "RPBE": 0.81}, {"member": "6 atoms", "note": "Its own record lists doubts.", "PBEsol": 0.97, "r²SCAN+rVV10": 1.0, "RPBE": 0.77}], "agreement": {"margin": 0.04, "all methods": {"on_each_member's_sign": {"agree": 5, "disagree": 0}, "on_each_pair's_order": {"agree": 7, "disagree": 0, "too_close_to_tell": 3}}, "r²SCAN+rVV10 against PBEsol": {"on_each_member's_sign": {"agree": 5, "disagree": 0}, "on_each_pair's_order": {"agree": 7, "disagree": 0, "too_close_to_tell": 3}, "mean_difference": 0.024, "mean_absolute_difference_as_percent_of_the_mean_size": 2.2, "mean_absolute_difference_in_changes_between_members_as_percent_of_their_mean_size": 6.3}, "RPBE against PBEsol": {"on_each_member's_sign": {"agree": 5, "disagree": 0}, "on_each_pair's_order": {"agree": 7, "disagree": 0, "too_close_to_tell": 3}, "mean_difference": -0.224, "mean_absolute_difference_as_percent_of_the_mean_size": 20.3, "mean_absolute_difference_in_changes_between_members_as_percent_of_their_mean_size": 21.5}}}, {"quantity": "heaped less flat, for the whole cluster (positive if flat is lower), in eV", "methods_and_checks": ["Slab DFT in our DFT code, on the lowest flat and heaped clusters that a search with learned potentials and DFT found. Each semilocal method relaxed those, and any hybrid's or VASP's values are single points. A positive binding is a gain. One that breaks or much stretches a bond of the slab counts as reacted, and is used only where no other was found, or where most clusters react. A cluster is heaped if an atom sits on top of others, or stands over 1.2 Å above one and clearly further from the slab, so an upright one counts. Any other is called flat, and can be tilted, puckered or even three-dimensional. Either may be a saddle. This method missed our own marks against measurements. In r²SCAN+rVV10, dimers' binding on metals had a median error of 47% (0.09 eV; always guessing the measured median gives 34%), too strong in 6 of 14, with the right sign in 10 of 11 changes over 0.1 eV. Lone atoms' binding, nearly all on metals, had a median error of 26% (0.53 eV; always guessing the measured median gives 15%), too strong in 21 of 26, with the right sign in 48 of 62 changes over 0.1 eV. Whether the flat cluster of six is the lower gave the observed wetting in 50 of 59 pairs, and wrongly said 'wets' in 9 and 'does not wet' in 0, while guessing that metals alone are wetted gets 50. No nitride, silica or passivated face was among these. The search can miss a form's lowest cluster, and the slab, its mesh or a sheet's cell can be too small. A search of twice the effort from another seed, on 25 random pairs whose surface mostly stays intact, ended over 0.1 eV lower for 8 of 129 structures and as much higher for 1 (by at most 1.2 eV, or 11% of that one's binding against free atoms). It found 6 forms that the first hadn't, and missed 3. With a denser mesh (and a metal one layer thicker) or a wider sheet, the binding per atom of 12 clusters of four against free atoms moved by at most 0.09 eV (2%). Heaped less flat moved by at most 0.11 eV (10% of its mean size), but for one case whose new search missed the lowest heap, by 2.0 eV."], "members": [{"member": "4 atoms", "note": "Its own record lists doubts.", "PBEsol": 1.34, "r²SCAN+rVV10": 1.35, "RPBE": 1.16}, {"member": "5 atoms", "note": "Its own record lists doubts.", "PBEsol": 1.27, "r²SCAN+rVV10": 1.33, "RPBE": 1.16}, {"member": "6 atoms", "note": "Its own record lists doubts.", "PBEsol": 0.99, "r²SCAN+rVV10": 0.98, "RPBE": 0.97}], "agreement": {"margin": 0.05, "all methods": {"on_each_member's_sign": {"agree": 3, "disagree": 0}, "on_each_pair's_order": {"agree": 2, "disagree": 0, "too_close_to_tell": 1}}, "r²SCAN+rVV10 against PBEsol": {"on_each_member's_sign": {"agree": 3, "disagree": 0}, "on_each_pair's_order": {"agree": 2, "disagree": 0, "too_close_to_tell": 1}, "mean_difference": 0.02, "mean_absolute_difference_as_percent_of_the_mean_size": 2.2, "mean_absolute_difference_in_changes_between_members_as_percent_of_their_mean_size": 20.0}, "RPBE against PBEsol": {"on_each_member's_sign": {"agree": 3, "disagree": 0}, "on_each_pair's_order": {"agree": 2, "disagree": 0, "too_close_to_tell": 1}, "mean_difference": -0.103, "mean_absolute_difference_as_percent_of_the_mean_size": 8.6, "mean_absolute_difference_in_changes_between_members_as_percent_of_their_mean_size": 45.7}}}]}